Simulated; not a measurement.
{"formula": "Ba3PdAl10O20", "space_group": "C2/m", "property": "infrared spectrum", "method": {"name": "r²SCAN, from the harmonic vibrations at Γ and the Born charges", "program": "dft", "known_error": "In our tests of r²SCAN on 200 measured infrared and Raman lines of 41 crystals, half of the frequencies were within 1.6% and nine in ten within 7%, soft ones worst, but no intensity was compared with a measurement."}, "notes": ["By symmetry, the optical modes are 25Ag + 23Bg, seen in Raman spectra alone; and 23Au + 28Bu, seen in infrared spectra alone.", "Only a few kinds of bond are examined in naming a mode's motion, so it may also stretch others.", "The lines are at their harmonic, transverse frequencies. Stability away from Γ wasn't calculated. Intensities are areas, averaged over directions and for a mole of the formula as it's written. A relative one has the largest as 100, and is null where symmetry forbids the line. Brackets give the direction of the field that is absorbed. Only the main shares of the kinetic energy are given.", "The remaining notes are on the crystal's structure and ground state.", "In our tests on compounds of Rh, Ir, Pd, Pt or Au with oxygen or a halogen, the gap in r²SCAN was typically 30 to 50% narrower than HSE06's, which may itself be too wide."], "caution": "Some of these results are doubtful; see the notes after them.", "values": {"infrared_active_lines": 51, "strongest_line_cm-1": 644, "its_intensity_km_per_mol": 1744, "total_intensity_km_per_mol": 22913, "highest_polar_longitudinal_frequency_cm-1": 986, "lines": [{"frequency_cm-1": 68, "symmetry": "Au (∥ b)", "relative_intensity": 0, "raman_active": false, "kinetic_energy": "Ba 84%"}, {"frequency_cm-1": 73, "symmetry": "Ag", "relative_intensity": null, "raman_active": true, "kinetic_energy": "Ba 98%"}, {"frequency_cm-1": 79, "symmetry": "Bg", "relative_intensity": null, "raman_active": true, "kinetic_energy": "Ba 88%"}, {"frequency_cm-1": 80, "symmetry": "Bu (⊥ b)", "relative_intensity": 3, "raman_active": false, "kinetic_energy": "Ba 95%"}, {"frequency_cm-1": 85, "symmetry": "Bu (⊥ b)", "relative_intensity": 15, "raman_active": false, "kinetic_energy": "Ba 63%, O 19%"}, {"frequency_cm-1": 101, "symmetry": "Au (∥ b)", "relative_intensity": 15, "raman_active": false, "kinetic_energy": "Ba 58%, O 24%"}, {"frequency_cm-1": 107, "symmetry": "Bu (⊥ b)", "relative_intensity": 0, "raman_active": false, "kinetic_energy": "Ba 57%, O 21%"}, {"frequency_cm-1": 120, "symmetry": "Ag", "relative_intensity": null, "raman_active": true, "kinetic_energy": "Ba 93%"}, {"frequency_cm-1": 135, "symmetry": "Bu (⊥ b)", "relative_intensity": 7, "raman_active": false, "kinetic_energy": "O 39%, Ba 31%, Al 18%"}, {"frequency_cm-1": 149, "symmetry": "Au (∥ b)", "relative_intensity": 2, "raman_active": false, "kinetic_energy": "O 58%, Al 19%"}, {"frequency_cm-1": 152, "symmetry": "Bu (⊥ b)", "relative_intensity": 15, "raman_active": false, "kinetic_energy": "Ba 50%, O 30%"}, {"frequency_cm-1": 154, "symmetry": "Ag", "relative_intensity": null, "raman_active": true, "kinetic_energy": "O 67%, Al 32%"}, {"frequency_cm-1": 165, "symmetry": "Au (∥ b)", "relative_intensity": 0, "raman_active": false, "kinetic_energy": "O 52%, Al 42%"}, {"frequency_cm-1": 174, "symmetry": "Bg", "relative_intensity": null, "raman_active": true, "kinetic_energy": "O 78%, Al 17%"}, {"frequency_cm-1": 177, "symmetry": "Bg", "relative_intensity": null, "raman_active": true, "kinetic_energy": "O 70%, Al 27%"}, {"frequency_cm-1": 183, "symmetry": "Bu (⊥ b)", "relative_intensity": 2, "raman_active": false, "kinetic_energy": "O 42%, Al 23%, Ba 20%"}, {"frequency_cm-1": 183, "symmetry": "Ag", "relative_intensity": null, "raman_active": true, "kinetic_energy": "O 81%, Al 18%"}, {"frequency_cm-1": 195, "symmetry": "Bg", "relative_intensity": null, "raman_active": true, "kinetic_energy": "O 60%, Al 38%"}, {"frequency_cm-1": 207, "symmetry": "Au (∥ b)", "relative_intensity": 5, "raman_active": false, "kinetic_energy": "O 69%, Al 26%"}, {"frequency_cm-1": 213, "symmetry": "Bu (⊥ b)", "relative_intensity": 2, "raman_active": false, "kinetic_energy": "O 65%, Pd 27%"}, {"frequency_cm-1": 213, "symmetry": "Ag", "relative_intensity": null, "raman_active": true, "kinetic_energy": "O 59%, Al 37%"}, {"frequency_cm-1": 217, "symmetry": "Bg", "relative_intensity": null, "raman_active": true, "kinetic_energy": "Al 52%, O 48%"}, {"frequency_cm-1": 229, "symmetry": "Bg", "relative_intensity": null, "raman_active": true, "kinetic_energy": "O 72%, Al 28%"}, {"frequency_cm-1": 239, "symmetry": "Bu (⊥ b)", "relative_intensity": 0, "raman_active": false, "kinetic_energy": "O 83%"}, {"frequency_cm-1": 242, "symmetry": "Ag", "relative_intensity": null, "raman_active": true, "kinetic_energy": "O 72%, Al 27%"}, {"frequency_cm-1": 265, "symmetry": "Au (∥ b)", "relative_intensity": 2, "raman_active": false, "kinetic_energy": "O 74%, Al 21%"}, {"frequency_cm-1": 269, "symmetry": "Au (∥ b)", "relative_intensity": 5, "raman_active": false, "kinetic_energy": "O 43%, Al 29%, Pd 28%"}, {"frequency_cm-1": 272, "symmetry": "Bg", "relative_intensity": null, "raman_active": true, "kinetic_energy": "O 51%, Al 49%"}, {"frequency_cm-1": 277, "symmetry": "Ag", "relative_intensity": null, "raman_active": true, "kinetic_energy": "O 60%, Al 38%"}, {"frequency_cm-1": 279, "symmetry": "Bu (⊥ b)", "relative_intensity": 2, "raman_active": false, "kinetic_energy": "O 72%, Al 19%"}, {"frequency_cm-1": 280, "symmetry": "Bg", "relative_intensity": null, "raman_active": true, "kinetic_energy": "O 53%, Al 47%"}, {"frequency_cm-1": 300, "symmetry": "Ag", "relative_intensity": null, "raman_active": true, "kinetic_energy": "O 83%, Al 17%"}, {"frequency_cm-1": 302, "symmetry": "Bu (⊥ b)", "relative_intensity": 13, "raman_active": false, "kinetic_energy": "O 79%, Al 16%"}, {"frequency_cm-1": 305, "symmetry": "Au (∥ b)", "relative_intensity": 13, "raman_active": false, "kinetic_energy": "O 63%, Al 37%"}, {"frequency_cm-1": 330, "symmetry": "Bg", "relative_intensity": null, "raman_active": true, "kinetic_energy": "O 69%, Al 31%"}, {"frequency_cm-1": 330, "symmetry": "Bu (⊥ b)", "relative_intensity": 19, "raman_active": false, "kinetic_energy": "Al 47%, O 44%"}, {"frequency_cm-1": 337, "symmetry": "Bu (⊥ b)", "relative_intensity": 33, "raman_active": false, "kinetic_energy": "O 74%, Al 22%"}, {"frequency_cm-1": 347, "symmetry": "Au (∥ b)", "relative_intensity": 14, "raman_active": false, "kinetic_energy": "O 63%, Al 36%"}, {"frequency_cm-1": 349, "symmetry": "Ag", "relative_intensity": null, "raman_active": true, "kinetic_energy": "O 58%, Al 42%"}, {"frequency_cm-1": 358, "symmetry": "Ag", "relative_intensity": null, "raman_active": true, "kinetic_energy": "O 85%"}, {"frequency_cm-1": 359, "symmetry": "Bg", "relative_intensity": null, "raman_active": true, "kinetic_energy": "O 52%, Al 48%", "motion": "stretches Al–O"}, {"frequency_cm-1": 362, "symmetry": "Bu (⊥ b)", "relative_intensity": 26, "raman_active": false, "kinetic_energy": "O 81%, Al 18%"}, {"frequency_cm-1": 364, "symmetry": "Au (∥ b)", "relative_intensity": 6, "raman_active": false, "kinetic_energy": "Al 51%, O 36%"}, {"frequency_cm-1": 369, "symmetry": "Bu (⊥ b)", "relative_intensity": 2, "raman_active": false, "kinetic_energy": "O 86%"}, {"frequency_cm-1": 374, "symmetry": "Au (∥ b)", "relative_intensity": 2, "raman_active": false, "kinetic_energy": "O 85%"}, {"frequency_cm-1": 380, "symmetry": "Ag", "relative_intensity": null, "raman_active": true, "kinetic_energy": "O 70%, Al 30%"}, {"frequency_cm-1": 395, "symmetry": "Bu (⊥ b)", "relative_intensity": 45, "raman_active": false, "kinetic_energy": "Al 43%, O 40%, Pd 17%"}, {"frequency_cm-1": 398, "symmetry": "Bg", "relative_intensity": null, "raman_active": true, "kinetic_energy": "Al 54%, O 46%"}, {"frequency_cm-1": 404, "symmetry": "Ag", "relative_intensity": null, "raman_active": true, "kinetic_energy": "Al 61%, O 39%"}, {"frequency_cm-1": 405, "symmetry": "Au (∥ b)", "relative_intensity": 0, "raman_active": false, "kinetic_energy": "O 50%, Al 48%"}, {"frequency_cm-1": 421, "symmetry": "Bg", "relative_intensity": null, "raman_active": true, "kinetic_energy": "O 73%, Al 27%"}, {"frequency_cm-1": 433, "symmetry": "Bu (⊥ b)", "relative_intensity": 19, "raman_active": false, "kinetic_energy": "Al 60%, O 38%"}, {"frequency_cm-1": 437, "symmetry": "Bg", "relative_intensity": null, "raman_active": true, "kinetic_energy": "O 73%, Al 27%"}, {"frequency_cm-1": 438, "symmetry": "Ag", "relative_intensity": null, "raman_active": true, "kinetic_energy": "O 70%, Al 30%"}, {"frequency_cm-1": 451, "symmetry": "Bu (⊥ b)", "relative_intensity": 2, "raman_active": false, "kinetic_energy": "Al 53%, O 39%", "motion": "stretches Al–O"}, {"frequency_cm-1": 458, "symmetry": "Au (∥ b)", "relative_intensity": 6, "raman_active": false, "kinetic_energy": "O 67%, Al 32%"}, {"frequency_cm-1": 486, "symmetry": "Ag", "relative_intensity": null, "raman_active": true, "kinetic_energy": "O 73%, Al 27%"}, {"frequency_cm-1": 495, "symmetry": "Au (∥ b)", "relative_intensity": 81, "raman_active": false, "kinetic_energy": "O 66%, Al 34%", "motion": "stretches Al–O"}, {"frequency_cm-1": 501, "symmetry": "Bu (⊥ b)", "relative_intensity": 33, "raman_active": false, "kinetic_energy": "Al 70%, O 30%", "motion": "stretches Al–O"}, {"frequency_cm-1": 512, "symmetry": "Bg", "relative_intensity": null, "raman_active": true, "kinetic_energy": "Al 67%, O 33%", "motion": "stretches Al–O"}, {"frequency_cm-1": 524, "symmetry": "Ag", "relative_intensity": null, "raman_active": true, "kinetic_energy": "O 79%, Al 21%"}, {"frequency_cm-1": 525, "symmetry": "Bg", "relative_intensity": null, "raman_active": true, "kinetic_energy": "Al 55%, O 45%", "motion": "stretches Al–O"}, {"frequency_cm-1": 532, "symmetry": "Bu (⊥ b)", "relative_intensity": 31, "raman_active": false, "kinetic_energy": "O 63%, Al 35%"}, {"frequency_cm-1": 539, "symmetry": "Au (∥ b)", "relative_intensity": 3, "raman_active": false, "kinetic_energy": "Al 67%, O 33%"}, {"frequency_cm-1": 552, "symmetry": "Ag", "relative_intensity": null, "raman_active": true, "kinetic_energy": "O 59%, Al 41%", "motion": "stretches Al–O"}, {"frequency_cm-1": 573, "symmetry": "Bu (⊥ b)", "relative_intensity": 74, "raman_active": false, "kinetic_energy": "Al 52%, O 48%", "motion": "stretches Al–O"}, {"frequency_cm-1": 574, "symmetry": "Ag", "relative_intensity": null, "raman_active": true, "kinetic_energy": "O 92%"}, {"frequency_cm-1": 579, "symmetry": "Bg", "relative_intensity": null, "raman_active": true, "kinetic_energy": "O 88%"}, {"frequency_cm-1": 580, "symmetry": "Au (∥ b)", "relative_intensity": 0, "raman_active": false, "kinetic_energy": "O 67%, Al 30%", "motion": "stretches Al–O"}, {"frequency_cm-1": 592, "symmetry": "Au (∥ b)", "relative_intensity": 77, "raman_active": false, "kinetic_energy": "O 55%, Al 35%"}, {"frequency_cm-1": 603, "symmetry": "Bu (⊥ b)", "relative_intensity": 86, "raman_active": false, "kinetic_energy": "O 67%, Pd 17%, Al 16%"}, {"frequency_cm-1": 631, "symmetry": "Bu (⊥ b)", "relative_intensity": 27, "raman_active": false, "kinetic_energy": "Al 63%, O 36%", "motion": "stretches Al–O"}, {"frequency_cm-1": 631, "symmetry": "Ag", "relative_intensity": null, "raman_active": true, "kinetic_energy": "Al 52%, O 48%", "motion": "stretches Al–O"}, {"frequency_cm-1": 637, "symmetry": "Bg", "relative_intensity": null, "raman_active": true, "kinetic_energy": "Al 68%, O 32%", "motion": "stretches Al–O"}, {"frequency_cm-1": 644, "symmetry": "Bu (⊥ b)", "relative_intensity": 100, "raman_active": false, "kinetic_energy": "O 64%, Al 32%", "motion": "stretches Al–O"}, {"frequency_cm-1": 651, "symmetry": "Ag", "relative_intensity": null, "raman_active": true, "kinetic_energy": "O 97%"}, {"frequency_cm-1": 664, "symmetry": "Bg", "relative_intensity": null, "raman_active": true, "kinetic_energy": "O 59%, Al 41%", "motion": "stretches Al–O"}, {"frequency_cm-1": 665, "symmetry": "Ag", "relative_intensity": null, "raman_active": true, "kinetic_energy": "O 50%, Al 50%", "motion": "stretches Al–O"}, {"frequency_cm-1": 684, "symmetry": "Bu (⊥ b)", "relative_intensity": 39, "raman_active": false, "kinetic_energy": "O 78%, Al 15%"}, {"frequency_cm-1": 697, "symmetry": "Bg", "relative_intensity": null, "raman_active": true, "kinetic_energy": "O 78%, Al 22%", "motion": "stretches Al–O"}, {"frequency_cm-1": 701, "symmetry": "Au (∥ b)", "relative_intensity": 2, "raman_active": false, "kinetic_energy": "O 78%, Al 21%", "motion": "stretches Al–O"}, {"frequency_cm-1": 709, "symmetry": "Au (∥ b)", "relative_intensity": 44, "raman_active": false, "kinetic_energy": "O 71%, Al 27%", "motion": "stretches Al–O"}, {"frequency_cm-1": 713, "symmetry": "Ag", "relative_intensity": null, "raman_active": true, "kinetic_energy": "O 65%, Al 35%", "motion": "stretches Al–O"}, {"frequency_cm-1": 724, "symmetry": "Ag", "relative_intensity": null, "raman_active": true, "kinetic_energy": "O 59%, Al 41%", "motion": "stretches Al–O"}, {"frequency_cm-1": 726, "symmetry": "Bu (⊥ b)", "relative_intensity": 59, "raman_active": false, "kinetic_energy": "O 67%, Al 31%", "motion": "stretches Al–O"}, {"frequency_cm-1": 757, "symmetry": "Au (∥ b)", "relative_intensity": 69, "raman_active": false, "kinetic_energy": "O 80%, Al 19%", "motion": "stretches Al–O"}, {"frequency_cm-1": 763, "symmetry": "Bg", "relative_intensity": null, "raman_active": true, "kinetic_energy": "O 78%, Al 22%", "motion": "stretches Al–O"}, {"frequency_cm-1": 768, "symmetry": "Bu (⊥ b)", "relative_intensity": 49, "raman_active": false, "kinetic_energy": "O 79%, Al 20%", "motion": "stretches Al–O"}, {"frequency_cm-1": 804, "symmetry": "Ag", "relative_intensity": null, "raman_active": true, "kinetic_energy": "O 78%, Al 22%", "motion": "stretches Al–O"}, {"frequency_cm-1": 816, "symmetry": "Bg", "relative_intensity": null, "raman_active": true, "kinetic_energy": "O 81%, Al 19%", "motion": "stretches Al–O"}, {"frequency_cm-1": 824, "symmetry": "Au (∥ b)", "relative_intensity": 82, "raman_active": false, "kinetic_energy": "O 74%, Al 26%", "motion": "stretches Al–O"}, {"frequency_cm-1": 834, "symmetry": "Ag", "relative_intensity": null, "raman_active": true, "kinetic_energy": "O 72%, Al 28%", "motion": "stretches Al–O"}, {"frequency_cm-1": 836, "symmetry": "Au (∥ b)", "relative_intensity": 12, "raman_active": false, "kinetic_energy": "O 79%, Al 21%", "motion": "stretches Al–O"}, {"frequency_cm-1": 847, "symmetry": "Bu (⊥ b)", "relative_intensity": 66, "raman_active": false, "kinetic_energy": "O 75%, Al 24%", "motion": "stretches Al–O"}, {"frequency_cm-1": 853, "symmetry": "Bg", "relative_intensity": null, "raman_active": true, "kinetic_energy": "O 74%, Al 26%", "motion": "stretches Al–O"}, {"frequency_cm-1": 892, "symmetry": "Bg", "relative_intensity": null, "raman_active": true, "kinetic_energy": "O 80%, Al 20%", "motion": "stretches Al–O"}, {"frequency_cm-1": 912, "symmetry": "Ag", "relative_intensity": null, "raman_active": true, "kinetic_energy": "O 79%, Al 21%", "motion": "stretches Al–O"}, {"frequency_cm-1": 935, "symmetry": "Bu (⊥ b)", "relative_intensity": 98, "raman_active": false, "kinetic_energy": "O 78%, Al 22%", "motion": "stretches Al–O"}, {"frequency_cm-1": 938, "symmetry": "Au (∥ b)", "relative_intensity": 0, "raman_active": false, "kinetic_energy": "O 77%, Al 23%", "motion": "stretches Al–O"}]}, "structure": {"cell": {"a": 15.597, "b": 11.328, "c": 5.031, "beta": 107.85}, "sites": [["Ba", "2a", 0, 0, 0], ["Ba", "4i", 0.2773, 0, 0.2553], ["Pd", "2b", 0, 0.5, 0], ["Al", "4h", 0, 0.3651, 0.5], ["Al", "8j", 0.1357, 0.287, 0.1647], ["Al", "8j", 0.147, 0.14, 0.6605], ["O", "4i", 0.1066, 0, 0.5331], ["O", "4i", 0.436, 0, 0.5967], ["O", "8j", 0.0702, 0.3753, 0.8817], ["O", "8j", 0.0855, 0.2553, 0.4344], ["O", "8j", 0.138, 0.1518, 0.999], ["O", "8j", 0.2387, 0.3563, 0.3085]], "relaxed_in": "r²SCAN", "starting_structure": "a guess, made by putting other elements into another crystal's structure, and relaxing or resizing it with learned potentials"}, "ground_state": {"method": "r²SCAN", "program": "dft", "energy_above_hull_meV_per_atom": 0, "magnetic_order": "none"}, "notes_on_the_results": {"notes": ["The second strongest line, at 935 cm⁻¹, is 98% as strong as the strongest, so a small error could make them change places.", "The Born charges, as means over directions and each element's atoms, are 2.77 for Ba, 2.46 for Pd, 2.72 for Al and −1.90 for O. A line's dipole needn't follow from the mean Born charges, since their principal values run from 1.79 to 3.17 for Pd, from 2.18 to 3.78 for Al and from −2.79 to −1.01 for O."]}, "run_times": {"this_property": ["r²SCAN DFPT Γ-point phonons, permittivity and Born charges with their ground state (34 atoms, 40 k-points, further k-points of its own for the field's response): 1.8 min on 16 vCPUs (AMD EPYC)."]}}